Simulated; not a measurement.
{"step": "Si–Si + a free H atom → Si• + H–Si, or a bridge of H", "site": "a vacancy of O", "place": "3.2 Å into the amorphous SiO₂ from interface 1, monolayer MoS₂ under amorphous SiO₂", "stack": "amorphous SiO₂ on monolayer MoS₂", "series": ["the reactions of one O vacancy (at O106, a vacancy of O) in a stack of amorphous SiO₂ on monolayer MoS₂, by the reagent", "the step Si–Si + a free H atom → Si• + H–Si, or a bridge of H, at the O vacancy of amorphous SiO₂ in a stack of amorphous SiO₂ on monolayer MoS₂, by its depth at interface 1, monolayer MoS₂ under amorphous SiO₂"], "model": "The clean cell has 183 atoms and is 12.7 × 11.0 Å in the plane. It repeats 6 Å of monolayer MoS₂ and 16 Å of amorphous SiO₂, with no vacuum. The periodic stack alternates unstrained monolayer MoS₂ with amorphous SiO₂, whose outermost O atoms are 14 Å apart, across van der Waals gaps. The oxide's faces have 2.9 hydroxyl groups per nm². The oxide was melted and quenched alone, between flat walls, on the learned potential NEP89, and then annealed on the learned potential PET-MAD, while a restraint kept the film from polarising along the normal. This one was chosen from 8 that r²SCAN+rVV10 relaxed, by their energies, gaps, built-in fields and odd coordinations. r²SCAN+rVV10 aged it by keeping whichever of 84 local disturbances lowered it, and relaxed its atoms and its period. It is one model of many possible local structures.", "method": "Plane-wave PAW DFT, with waves that fade out about a cutoff of 510 eV and end at 561, the one k-point (¼, ¼, ¼) and 0.01 eV of Gaussian smearing. A model of springs sketched routes for this step, with its possible partners and the sides from which they meet. PET-MAD and another learned potential followed those, and proposed 7 routes. The meta-GGA r²SCAN took a single point at each one's top, and relaxed the ends of each, with all atoms free in a fixed lattice. In this stack r²SCAN has rVV10 and HSE06 has D3(BJ), and the others have no dispersion.", "no_result": "No barrier could be calculated, as no route that was tried had both two stable ends and a converged band.", "each_route_in_r²SCAN": ["Its start had the H atom bonded to the stack, and not free.", "Its start had the H atom bonded to the stack, and not free.", "Its start had the H atom bonded to the stack, and not free.", "Its start had the H atom bonded to the stack, and not free.", "Its start had the H atom bonded to the stack, and not free.", "Its start had the H atom bonded to the stack, and not free.", "Its start had the H atom bonded to the stack, and not free."], "what_one_route's_ends_relaxed_to_in_r²SCAN": {"start": [{"atom": "H184", "bonds_angstrom": {"Si71": 1.462}}, {"atom": "Si71", "bonds_angstrom": {"H184": 1.462, "O149": 1.636, "O136": 1.638, "O141": 1.653}, "bond_angles_degrees": [105.3, 106.0, 111.0, 111.0, 111.4, 111.9]}, {"atom": "Si67", "bonds_angstrom": {"O159": 1.62, "O137": 1.627, "O134": 1.637}, "bond_angles_degrees": [103.3, 109.4, 111.6]}], "end": [{"atom": "H184", "bonds_angstrom": {"Si67": 1.476}}, {"atom": "Si71", "bonds_angstrom": {"O149": 1.645, "O136": 1.648, "O141": 1.664}, "bond_angles_degrees": [104.5, 105.0, 110.4]}, {"atom": "Si67", "bonds_angstrom": {"H184": 1.476, "O159": 1.611, "O137": 1.616, "O134": 1.626}, "bond_angles_degrees": [104.1, 109.5, 110.1, 110.2, 110.7, 112.1]}]}, "run_times": ["r²SCAN relaxation (183 atoms): 63 s on 16 vCPUs (AMD EPYC).", "r²SCAN single point with a search for lower states in the DFT code (183 atoms): 199 s on 16 vCPUs (AMD EPYC).", "sketches of the reaction's routes from a model of springs: 5 s on 2 vCPUs (AMD EPYC).", "searches for saddles and their ends with a learned potential, and not DFT (183 atoms): 47 s on one shared H100.", "r²SCAN single point, 7 runs (183 atoms): 53 to 120 s each on 16 vCPUs (AMD EPYC, Intel Xeon, Intel Xeon Platinum 8488C).", "r²SCAN relaxation of a reaction's end in the DFT code, 14 runs (183 atoms): 156 to 1,076 s each on 16 vCPUs (AMD EPYC, AMD EPYC 9755, Intel Xeon, Intel Xeon 6975P-C, Intel Xeon Platinum 8488C).", "search of the reaction's routes with the learned potential PET-MAD (183 atoms): 784 s on 16 vCPUs (AMD EPYC)."]}